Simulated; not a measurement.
{"series": "Adsorption of compounds of Al on AlN(0001), with three F for every four top Al atoms", "what_changes": "the ligands", "about": "These values are gathered from the members' own records, and the series may have further members that aren't given here. A pair of members is compared in the methods that have both. The methods disagree on it if two put it in opposite orders, each by more than any stated margin, and it's otherwise too close to tell if one is within that margin. Signs are counted likewise. A percentage is null where the mean size is within the margin. Agreement between methods doesn't show that they're right.", "quantities": [{"quantity": "adsorption energy, in eV", "methods_and_checks": ["Plane-wave PAW DFT, with one adsorbate in a periodic slab's cell. A learned potential proposed the poses, r²SCAN+rVV10 relaxed the best, and the other functionals took its lowest structure, which they relaxed again on metals and left as it was elsewhere, so another form may be lower in them. Each value is for the lowest structure found in which the adsorbate stays whole, counted from the clean slab and the free adsorbate, and is negative for binding. A member that reacted in every start, or in effect in its lowest structure, is missing. Reactions weren't searched for and no barrier was calculated, so a member with no remark on a lower product may be only metastable too. Members can also differ in their cell, as each one's coverage shows, and unlike surfaces in their slab's thickness and in how fully they're ended."], "members": [{"member": "AlCl3", "note": "1.0 per nm²; Cl bonded to the surface's Al at 2.21 Å, with 1 Al–Cl bond much stretched, with 7 Al–F bonds of the slab opened; counted from the monomer, though its vapour can be largely dimers; the search also met a lower product of a reaction, at -3.96 eV in r²SCAN+rVV10; its class is unchecked against measurements; its own record has a doubt", "r²SCAN+rVV10": -3.79, "rev-vdW-DF2": -3.2, "RPBE-D3": -3.12, "HSE06-D3": -3.94, "ωB97M-V": -3.66}, {"member": "AlMe2Cl", "note": "1.0 per nm²; Al bonded to the surface's F at 1.77 Å, with 5 Al–F bonds of the slab opened; counted from the monomer, though its vapour can be largely dimers; the search also met a lower product of a reaction, at -3.95 eV in r²SCAN+rVV10; its class is unchecked against measurements", "r²SCAN+rVV10": -3.38, "rev-vdW-DF2": -2.81, "RPBE-D3": -2.81, "HSE06-D3": -3.51, "ωB97M-V": -3.18}, {"member": "AlMe3", "note": "1.0 per nm²; Al bonded to the surface's F at 1.79 Å, with 6 Al–F bonds of the slab opened; counted from the monomer, though its vapour can be largely dimers; its class is unchecked against measurements", "r²SCAN+rVV10": -3.49, "rev-vdW-DF2": -2.86, "RPBE-D3": -2.95, "HSE06-D3": -3.61, "ωB97M-V": -3.21}], "agreement": {"margin": 0.05, "all methods": {"on_each_member's_sign": {"agree": 3, "disagree": 0}, "on_each_pair's_order": {"agree": 2, "disagree": 0, "too_close_to_tell": 1}}, "rev-vdW-DF2 against r²SCAN+rVV10": {"on_each_member's_sign": {"agree": 3, "disagree": 0}, "on_each_pair's_order": {"agree": 2, "disagree": 0, "too_close_to_tell": 1}, "mean_difference": 0.597, "mean_absolute_difference_as_percent_of_the_mean_size": 16.8, "mean_absolute_difference_in_changes_between_members_as_percent_of_their_mean_size": 14.6}, "RPBE-D3 against r²SCAN+rVV10": {"on_each_member's_sign": {"agree": 3, "disagree": 0}, "on_each_pair's_order": {"agree": 3, "disagree": 0}, "mean_difference": 0.593, "mean_absolute_difference_as_percent_of_the_mean_size": 16.7, "mean_absolute_difference_in_changes_between_members_as_percent_of_their_mean_size": 31.7}, "HSE06-D3 against r²SCAN+rVV10": {"on_each_member's_sign": {"agree": 3, "disagree": 0}, "on_each_pair's_order": {"agree": 3, "disagree": 0}, "mean_difference": -0.133, "mean_absolute_difference_as_percent_of_the_mean_size": 3.8, "mean_absolute_difference_in_changes_between_members_as_percent_of_their_mean_size": 7.3}, "ωB97M-V against r²SCAN+rVV10": {"on_each_member's_sign": {"agree": 3, "disagree": 0}, "on_each_pair's_order": {"agree": 2, "disagree": 0, "too_close_to_tell": 1}, "mean_difference": 0.203, "mean_absolute_difference_as_percent_of_the_mean_size": 5.7, "mean_absolute_difference_in_changes_between_members_as_percent_of_their_mean_size": 36.6}}}]}